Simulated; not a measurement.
{"property": "cleavage with guests", "host": "Cu", "host_structure": "fcc", "plane": "(1 0 0)", "guest": "La on Cu sites", "coverage": "3.92 per nm², which is 1 in 4 of the plane's own cells", "series": ["The cleavage of fcc Cu on (1 0 0), with guests on Cu sites, 1 in 4 cells", "The cleavage of fcc Cu on (1 0 0), with La on Cu sites"], "definition": "The guests lie in an ordered sheet at the cut. The work of separation is the energy to part the crystal at a cut, per unit area, and so is the sum of the two new faces' energies. The rigid one moves the two sides apart with no atom relaxed, and the traction is its slope with the opening. The relaxed work's change for each guest is the guest's energy on the new face less that in the crystal, which is the segregation energy in Rice and Wang's theory of embrittlement. A negative one weakens the crystal. The number of guests is fixed, as in a fast fracture, and every cell is neutral. The relaxed work takes them from their lowest form in the crystal to their lowest on a face, and the rigid one parts the crystal as it has relaxed around them. The rigid values are those of one cut. The cut one layer further along, or one that leaves the guests on the other half, can be weaker. Other defects of the same atoms in the crystal, such as an interstitial guest beside a vacancy, weren't searched, and may be lower. The z axis is the plane's normal, so a slab's upper face is (1 0 0).", "method": "r²SCAN in VASP 6.6.1 (a patched build), on 32 sites that are 14.3 Å thick, in a cell of 5.05 × 5.05 Å, with about 12.5 Å of vacuum once they're apart. The learned potential PET-MAD ranked the plane's cuts, of which r²SCAN's lowest was taken, and searched the clean faces for a reconstruction in this cell. It then relaxed the guest from the faces' outermost Cu sites, and from each sort of Cu site in the crystal, in 22 relaxations. r²SCAN relaxed the lowest forms, and every value and structure here is DFT's. In the crystal the plane's lattice and the cell's lean were held, and its height relaxed on the coarser mesh, so the traction at no opening isn't quite zero. The guest was given no moment of its own in its relaxations. Proposed forms in which a layer peels off, or a whole dense plane of a clean face slides onto other sites, were left out, since in a metastable crystal they begin another phase. The slab's middle, with 8 of its atoms, was held as in the crystal. The rest was relaxed on 36 k-points, and the energy is on 121 k-points, with Methfessel–Paxton smearing of 0.3 eV and, where its faces differ, a dipole correction. A relaxation had that only if the slab has a gap and its two vacuum levels differ by over 1 eV. The closed cell has the same points in the plane, and its cut was opened by lengthening its third vector, with fewer points along that as it opens, which can move the curve's tail by up to 3% of the work. All values are from plane waves to 600 eV and the PAW datasets Cu_GW and La_GW. Stresses were corrected for the basis's Pulay stress. The clean cells were run without spin. PBEsol, RPBE and r²SCAN+rVV10 repeated the key energies, and the traction at r²SCAN's peak, as single points on its structures, strained to their own lattices, but for r²SCAN+rVV10, which is on r²SCAN's. The other functionals had the starting moments of r²SCAN's magnetic states, and tried no others. Bader's charges are from critic2. Neighbours are listed out to 3.08 Å, or to 1.22 times the nearest one's distance if that is more, and gaps are those on the k-mesh. There is no spin–orbit coupling, zero-point motion or temperature.", "known_errors": "On the cases calculated so far, the main method missed its check against published measurements, most of them taken from abstracts or at second hand: against solutes' measured enthalpies of segregation to elements' surfaces, the sign was right in 63 of 69. The size was off by 85% (0.33 eV) at the median of 30, and typically 1.7 times the measured one, and the order was right in 87% of the pairs whose measurements differ by over 30%. In a few tests, a finer k-mesh, a thicker slab or single points in a second code, our DFT code, moved a guest's change in the relaxed work by about 0.01 eV, or under 1% of its cell's work. A harder search of 9 random cases moved none by over 0.01 eV. Those forms are included, but a face, or a guest on a site, may have a lower one too. The changes in the rigid work and the traction depend far more on the guest's form, and on how it lies to the cut: with N in AlN, two equally low forms give the first as 0.0 and −1.0 eV. ", "change_in_the_relaxed_work_eV_per_guest": {"r2SCAN": -3.5, "PBEsol": -3.21, "RPBE": -2.62, "r2SCAN+rVV10": -3.61}, "agreement_on_that_change": "The methods agree on the sign. They span 0.99 eV, or 31% of their mean size.", "change_in_the_relaxed_work_percent": {"r2SCAN": -63.1, "PBEsol": -55.6, "RPBE": -62.6, "r2SCAN+rVV10": -55.6}, "change_in_the_rigid_work_eV_per_guest": {"r2SCAN": -1.49, "PBEsol": -1.41, "RPBE": -1.1, "r2SCAN+rVV10": -1.57}, "change_in_the_peak_traction_percent": {"r2SCAN": -31.9, "PBEsol": -29.6, "RPBE": -30.7, "r2SCAN+rVV10": -30.2}, "agreement_on_the_traction's_change": "The methods agree on the sign. They span 2.3 percentage points, or 8% of their mean size.", "relaxed_work_of_separation_J_per_m2": {"with_guests": {"r2SCAN": 1.282, "PBEsol": 1.618, "RPBE": 0.931, "r2SCAN+rVV10": 1.807}, "clean": {"r2SCAN": 3.48, "PBEsol": 3.64, "RPBE": 2.49, "r2SCAN+rVV10": 4.07}}, "peak_traction_GPa": {"with_guests": {"r2SCAN": 16.0, "PBEsol": 17.5, "RPBE": 12.6, "r2SCAN+rVV10": 17.6}, "clean": {"r2SCAN": 23.5, "PBEsol": 24.9, "RPBE": 18.2, "r2SCAN+rVV10": 25.2}}, "cut": {"bonds_broken_in_the_cell": "16 Cu–Cu of 2.53 Å", "outermost_atoms": "4 Cu on both faces", "gap_between_its_atomic_planes_ang": 1.79}, "perfect_crystal_r2SCAN": {"space_group": "Fm-3m (225)", "conventional_cell_to_which_the_indices_refer": {"a_ang": 3.573}, "atoms": [{"element": "Cu", "neighbours_ang": "12 Cu at 2.527", "bader_charge_e": 0.0}]}, "guest_in_the_crystal_r2SCAN": {"distance_from_the_cut's_middle_ang": 1.05, "neighbours_ang": "4 Cu at 2.527, 8 Cu at 2.817", "bader_charge_e": 1.06, "expansion_along_the_normal_on_the_coarser_mesh_ang": 0.71, "that_on_the_finer_mesh_estimated_from_its_remaining_stress_ang": 0.68, "starts_on_the_coarser_mesh": [{"start": "one of the search's", "ended": "as the one given"}], "structure": {"cell_ang": [[5.053, 0.0, 0.0], [0.0, 5.053, 0.0], [0.0, 0.0, 15.001]], "atoms_ang": ["Cu 1.320 1.320 1.172", "Cu 2.527 2.527 3.061", "Cu 3.801 3.801 4.770", "Cu 5.053 5.053 6.563", "Cu 6.306 6.306 8.356", "Cu 7.580 7.580 10.065", "Cu 8.787 8.787 11.954", "Cu 1.320 3.734 1.172", "Cu 2.527 5.053 2.964", "Cu 3.801 6.306 4.770", "Cu 5.053 7.580 6.563", "Cu 6.306 8.854 8.356", "Cu 7.580 10.107 10.162", "Cu 8.787 11.427 11.954", "Cu 10.107 12.634 14.064", "Cu 3.734 1.320 1.172", "Cu 5.053 2.527 2.964", "Cu 6.306 3.801 4.770", "Cu 7.580 5.053 6.563", "Cu 8.854 6.306 8.356", "Cu 10.107 7.580 10.162", "Cu 11.427 8.787 11.954", "Cu 12.634 10.107 14.064", "Cu 3.734 3.734 1.172", "Cu 5.053 5.053 2.901", "Cu 6.306 6.306 4.770", "Cu 7.580 7.580 6.563", "Cu 8.854 8.854 8.356", "Cu 10.107 10.107 10.225", "Cu 11.427 11.427 11.954", "Cu 12.634 12.634 14.064", "La 10.107 10.107 14.064"]}}, "guest_on_a_face_r2SCAN": {"face": "upper", "height_over_the_host's_outermost_atom_ang": 1.08, "neighbours_ang": "1 Cu at 2.794, 2 Cu at 2.812, 1 Cu at 2.825, 1 Cu at 3.349, 1 Cu at 3.371", "bader_charge_e": 1.38, "work_function_eV": {"upper_face": 1.95, "lower_face": 4.54}, "starts_on_the_coarser_mesh": [{"start": "one of the search's", "ended": "as the one given"}], "structure": {"cell_ang": [[5.053, 0.0, 0.0], [0.0, 5.053, 0.0], [0.0, 0.0, 25.0]], "atoms_ang": ["Cu 1.266 1.266 6.295", "Cu 2.527 2.526 8.028", "Cu 3.790 3.790 9.821", "Cu 5.053 5.053 11.610", "Cu 6.317 6.317 13.397", "Cu 7.576 7.580 15.175", "Cu 8.847 8.844 16.955", "Cu 1.266 3.787 6.295", "Cu 2.526 5.053 8.025", "Cu 3.790 6.316 9.821", "Cu 5.053 7.580 11.610", "Cu 6.317 8.844 13.397", "Cu 7.575 10.106 15.179", "Cu 8.855 11.362 16.949", "Cu 10.068 12.623 18.654", "Cu 3.787 1.266 6.295", "Cu 5.053 2.527 8.025", "Cu 6.317 3.790 9.821", "Cu 7.580 5.053 11.610", "Cu 8.844 6.317 13.397", "Cu 10.113 7.581 15.179", "Cu 11.356 8.861 16.990", "Cu 12.709 10.114 18.654", "Cu 3.788 3.787 6.295", "Cu 5.053 5.053 8.026", "Cu 6.317 6.317 9.821", "Cu 7.580 7.580 11.610", "Cu 8.844 8.844 13.397", "Cu 10.110 10.107 15.195", "Cu 11.366 11.363 16.984", "Cu 12.609 12.639 18.804", "La 10.200 10.094 19.882"]}}, "clean_slab_r2SCAN": {"work_function_eV": 4.56, "largest_move_from_the_crystal's_sites_ang": 0.03}, "rigid_opening_with_guests_r2SCAN": {"columns": ["opening_ang", "energy_J_per_m2", "traction_GPa"], "rows": ["0 | 0.0 | 0.52", "0.25 | 0.168 | 11.6", "0.45 | 0.438 | 15.2", "0.65 | 0.752 | 16.0", "0.9 | 1.139 | 14.7", "1.4 | 1.756 | 9.8", "2.2 | 2.283 | 3.91", "apart | 2.575 | –"]}, "rigid_opening_clean_r2SCAN": {"columns": ["opening_ang", "energy_J_per_m2", "traction_GPa"], "rows": ["0 | 0.0 | 0.1", "0.25 | 0.249 | 17.7", "0.45 | 0.664 | 22.7", "0.58 | 0.967 | 23.5", "0.65 | 1.13 | 23.3", "0.9 | 1.684 | 20.7", "1.4 | 2.515 | 12.8", "2.2 | 3.167 | 4.8", "apart | 3.513 | –"]}, "run_times": ["r²SCAN relaxation of the crystal, in VASP (1 atoms): 227 s on 16 vCPUs (AMD EPYC).", "a search of cuts and their faces on the learned potential PET-MAD (8 atoms): 60 s on 16 vCPUs (AMD EPYC).", "r²SCAN relaxation of a slab, in VASP (8 atoms): 139 s on 16 vCPUs (AMD EPYC).", "r²SCAN relaxation of a slab, from a shake, in VASP (8 atoms): 301 s on 16 vCPUs (AMD EPYC).", "a search of faces in a wider cell on the learned potential PET-MAD (32 atoms): 388 s on 16 vCPUs (AMD EPYC).", "r²SCAN relaxation of a slab, in VASP, 2 runs (32 atoms): 767 to 1,739 s each on 32 vCPUs (AMD EPYC).", "r²SCAN relaxation of a slab, from a shake, in VASP (32 atoms): 2,096 s on 32 vCPUs (AMD EPYC).", "a search of a guest's sites on the learned potential PET-MAD (32 atoms): 99 s on 16 vCPUs (Intel Xeon).", "r²SCAN single point of the closed cell, in VASP, 3 runs (32 atoms): 682 to 1,059 s each on 32 vCPUs (AMD EPYC).", "r²SCAN single point of a slab, in VASP, 4 runs (32 atoms): 613 to 6,434 s each on 32 vCPUs (AMD EPYC, Intel Xeon).", "r²SCAN single point of a partly opened cut, in VASP, 13 runs (32 atoms): 439 to 827 s each on 32 vCPUs (AMD EPYC, Intel Xeon).", "PBEsol relaxation of the crystal, in VASP (1 atoms): 38 s on 16 vCPUs (AMD EPYC).", "PBEsol single point of the closed cell, in VASP, 2 runs (32 atoms): 482 to 725 s each on 32 vCPUs (AMD EPYC).", "PBEsol single point of a slab, in VASP, 4 runs (32 atoms): 492 to 2,168 s each on 32 vCPUs (AMD EPYC).", "PBEsol single point of a partly opened cut, in VASP, 2 runs (32 atoms): 432 to 636 s each on 32 vCPUs (AMD EPYC).", "RPBE relaxation of the crystal, in VASP (1 atoms): 43 s on 16 vCPUs (AMD EPYC).", "RPBE single point of the closed cell, in VASP, 2 runs (32 atoms): 410 to 820 s each on 32 vCPUs (AMD EPYC).", "RPBE single point of a slab, in VASP, 4 runs (32 atoms): 596 to 2,767 s each on 32 vCPUs (AMD EPYC, Intel Xeon).", "RPBE single point of a partly opened cut, in VASP, 2 runs (32 atoms): 307 to 640 s each on 32 vCPUs (AMD EPYC, Intel Xeon).", "r²SCAN+rVV10 single point of the closed cell, in VASP, 2 runs (32 atoms): 829 to 869 s each on 32 vCPUs (AMD EPYC, Intel Xeon).", "r²SCAN+rVV10 single point of a slab, in VASP, 4 runs (32 atoms): 971 to 8,401 s each on 32 vCPUs (AMD EPYC, Intel Xeon).", "r²SCAN+rVV10 single point of a partly opened cut, in VASP, 2 runs (32 atoms): 676 to 972 s each on 32 vCPUs (AMD EPYC).", "r²SCAN relaxation of the crystal with its guest, in VASP (32 atoms): 1,563 s on 32 vCPUs (AMD EPYC)."]}